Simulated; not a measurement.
{"formula": "FeSc7Br12", "space_group": "R-3", "property": "orbital make-up of the electronic states", "method": {"name": "r²SCAN+rVV10, with Löwdin's projections of the states", "program": "our DFT code", "known_error": "In our tests on 61 crystals, our DFT code and VASP agreed within 0.05 eV on a centre and 1 point on a share nine times in ten, but another choice of orbitals often changes a share by 10 to 60% of itself, and typically moves a centre by 0.1 eV, or by 0.3 for an early metal's d and 0.7 for a metal's p."}, "notes": ["Our DFT code projects the states on free atoms' orbitals, made orthogonal by Löwdin's method, and our own script averages over energy, so counts and shares are approximate.", "A shell's centre is the mean energy of the middle 80% of its filled states, over all its element's atoms, and its marks are the means around their 10% and 90% points. Its count includes its share of the bonds, so a formally empty shell has one too.", "Energies are from the valence-band top, and states are counted down to −12 eV, or −17 for Sc 3d and Br 4p. A shell may have gaps between its marks, so its centre is a mean and needn't be a level. Weight in a distant band can pull a mark far out, and the centre too.", "The shares of the highest filled and the lowest empty state are means over any states that are degenerate with them. Those within 0.3 eV can differ, since a flatter band nearby can outweigh that state.", "The rest of the states lies in shells that aren't named, such as most elements' outer s, or in no orbital, as between the atoms. Most metals' empty p shells aren't projected on, so their neighbours' counts and shares take in part of that weight.", "The d shell of Sc is wide enough to take in part of the neighbours' states, so its weight in the filled states can be too high.", "These states are calculated without spin–orbit coupling, which would split Br 4p.", "The remaining notes are on the crystal's structure and ground state.", "Without a U, the gap in r²SCAN+rVV10 of a compound with moments on an open d shell can be several times too narrow.", "r²SCAN+rVV10 can choose the wrong magnetic order, or give one to a crystal that really has none."], "caution": "The crystal's structure or ground state is in some doubt; see the notes after the results.", "structure": {"cell": {"a": 13.814, "c": 9.507}, "sites": [["Fe", "3a", 0, 0, 0], ["Sc", "3b", 0, 0, 0.5], ["Sc", "18f", 0.0451, 0.1619, 0.8608], ["Br", "18f", 0.0197, 0.587, 0.6608], ["Br", "18f", 0.0501, 0.1757, 0.3367]], "relaxed_in": "r²SCAN+rVV10", "starting_structure": "a guess, made by putting other elements into another crystal's structure, and relaxing or resizing it with learned potentials"}, "values": {"filled_shells": {"Fe 3d": {"electrons_per_atom": 7.0, "centre_eV": -1.58, "lower_mark_eV": -1.9, "upper_mark_eV": -1.3}, "Sc 3d": {"electrons_per_atom": 1.8, "centre_eV": -2.74, "lower_mark_eV": -6.2, "upper_mark_eV": -0.2}, "Br 4p": {"electrons_per_atom": 5.4, "centre_eV": -4.99, "lower_mark_eV": -6.3, "upper_mark_eV": -3.7}}, "shares_within_0.3_eV_of_the_valence_band_top_percent": {"Sc 3d": 74, "Br 4p": 6, "Fe 3d": 1, "the rest": 19}, "shares_within_0.3_eV_of_the_conduction_band_bottom_percent": {"Sc 3d": 85, "Br 4p": 8, "Fe 3d": 1, "the rest": 6}, "shares_of_the_highest_filled_state_percent": {"Sc 3d": 73, "Br 4p": 7, "the rest": 19}, "shares_of_the_lowest_empty_state_percent": {"Sc 3d": 86, "Br 4p": 7, "the rest": 6}}, "ground_state": {"method": "r²SCAN+rVV10", "program": "our DFT code", "energy_above_hull_meV_per_atom": 0, "magnetic_order": "antiferromagnetic", "kind_of_order_is_decided_in_this_method": false}, "notes_on_the_results": {"notes": ["The remaining notes are on the crystal's structure and ground state.", "The magnetic order is undecided, since the lowest states are too close to rank with confidence. The spins lie 8.6 Å or more apart and hardly couple, so they would be paramagnetic at all but the lowest temperatures."]}, "run_times": {"this_property": ["Our DFT code, r²SCAN+rVV10 single point with density of states (40 atoms, 48 k-points, 196-point k-mesh for the density of states, spin-polarised): 7.7 min on 16 vCPUs (AMD EPYC)."]}}